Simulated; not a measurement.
{"reaction": "Ru(EtCp)(dmpd) + N2H4 → Ru(NH2NH)(EtCp) + Hdmpd", "what": "Protolysis in the gas: the NH2NH of N2H4 takes the place of dmpd on Ru, and that leaves with its H.", "abbreviations": {"dmpd": "2,4-dimethylpentadienyl, C7H11", "Hdmpd": "2,4-dimethyl-1,3-pentadiene, C7H12", "EtCp": "ethylcyclopentadienyl, C7H9"}, "about": "One reaction of two uncharged molecules in the gas. The first is a precursor for atomic layer or chemical vapour deposition, a fragment of one or the product of its earlier exchanges, and the other a co-reactant, etchant, by-product or radical that it may meet. Such reactions run where doses overlap, and are only analogues of those on a surface. The reaction was listed by rule, so the same pair may react faster in another way, and its molecules may never have been made. Each is taken as a monomer, though some, such as BH3 and many of Al's, dimerise. Formulas show which atoms are joined, and no multiple bonds.", "method": {"program": "PySCF 2.15.1, in Gaussian basis sets with density fitting. Elements beyond Kr have scalar-relativistic core potentials, and lighter ones no relativity.", "search": "The learned potential OrbMol-v2 searched each molecule's shapes, conformers and spins. It sought the path from random guesses with the bonds half made, and by drawing the free molecules together, and followed each saddle down on both sides. Isomers of one complex are taken to interconvert freely.", "structures": "The lowest few forms of each molecule and the lowest path's saddles were relaxed in ωB97X-D3(BJ), in def2-TZVP with def2-SVP on C and H. So were that path's intermediates, and the reactants' complex and the deepest one where the potential binds them by over 34 kJ/mol, in one whole spin. That functional also gave the harmonic vibrations (by finite differences), the dipoles, the Mayer bond orders and the Hirshfeld charges, whose free atoms are spherical, spin-restricted Hartree–Fock ones.", "energies": "Single points on those structures in def2-TZVPD, with no counterpoise correction. ωB97M-V is the main method, and each molecule has the spin that is lowest in it. Open shells are unrestricted, and so is a singlet saddle, pair's complex or molecule with a partly filled d shell, where ωB97X-D3(BJ) finds that lower. Those states were tested for stability only in that functional, from which the others start. The d⁰ molecules of Cr, Ru and Os were tested too, unless a doubt says otherwise, but are taken as open shells only where all four functionals prefer that by 8 kJ/mol or more, since exact exchange favours it. Other singlet molecules are restricted and untested. r²SCAN has no exact exchange, and usually puts barriers too low. Spin–orbit coupling is left out, but for the levels of free O, OH and halogen atoms, which are from separate first-order PBE0 runs in our DFT code.", "thermal_terms": "Ideal gases at 1 bar, of rigid rotors with unscaled harmonic vibrations, each in one conformer. The entropy of modes under about 100 cm⁻¹ is damped by Grimme's formula. All the methods share these terms.", "rates": "Transition-state theory from the free reactants over each saddle, with Eckart's tunnelling. That is in series with their meeting, as hard spheres 5 Å across, and with the products' parting, by detailed balance with such a meeting (or for a single product, with its falling apart at kT/h). They're forward rates, in the limit of high pressure, with any complex in a steady state. An error of 10 kJ/mol changes one eightfold at 300 °C. The shared entropies' error can be tenfold too, and isn't in the spread."}, "known_errors": ["Against measurements on small molecules, ωB97M-V missed three of our five marks. Its reaction enthalpies are off by 7 kJ/mol on average (8%) in 27 cases with no transition metal, which passed, and by 20 (24%) in 14 with one, which missed. Its 16 rates of abstraction are off threefold on average, which passed. Its 12 other rates are off twentyfold, and their changes between like cases by 106%, which missed. The worst are its only two of transition metals: Ti(NMe2)4 with NH3 is ten million times too slow, for no known reason, and Fe(CO)4 with H2, which changes spin, 20,000 times too fast. Its 20 activation energies are off by 7 kJ/mol (42%), which missed. In that order CCSD(T), which lacks that Ti case, is off by 6%, 16%, elevenfold, eightfold and 21%. Four more cases have no calculated rate. Nearly all the rates are of silanes and germanes, and none is of Mo, W, Ru, Rh or Ir, nor of an exchange between centres, a silylation, an addition to an oxo or a transfer of O.", "In 47 random cases with a rate, most of them small, a separate search from other random starts gave one over ten times higher in 1 (2%), by 300,000 times, and over ten times lower in 2.", "DFT refines only the potential's lowest saddle for a stage, unless that fails. "], "molecules": {"Ru(EtCp)(dmpd)": {"spin": "singlet", "reacting_bonds": ["Ru–C 2.13 Å, order 0.51; summed over that group's 5 donor atoms, 2.96"], "charges_e": ["Ru +0.34"], "dipole_D": 1.03, "symmetry_number": 1}, "N2H4": {"spin": "singlet", "reacting_bonds": ["H–N 1.02 Å, order 0.99"], "dipole_D": 2.04, "symmetry_number": 2}, "Ru(NH2NH)(EtCp)": {"spin": "singlet", "reacting_bonds": ["Ru–N 1.89 Å, order 0.66; summed over that group's 2 donor atoms, 1.02"], "charges_e": ["Ru +0.26"], "dipole_D": 2.65, "symmetry_number": 1}, "Hdmpd": {"spin": "singlet", "reacting_bonds": ["H–C 1.10 Å, order 0.96"], "dipole_D": 0.53, "symmetry_number": 1}}, "reaction_enthalpy_at_298_K_kJ_mol": {"ωB97M-V": 150.6, "PW6B95-D3(BJ)": 146.3, "PBE0-D3(BJ)": 153.8, "r²SCAN-D4": 144.4, "range": "9.4 kJ/mol, 6% of their mean size", "signs": "agree"}, "of_which_zero_point_kJ_mol": -7.3, "reaction_entropy_at_298_K_J_mol_K": 63.6, "ωB97M-V_reaction_free_energy_at_1_bar_kJ_mol": {"100 °C": 127.4, "200 °C": 121.8, "300 °C": 116.4, "400 °C": 111.0}, "paths": [{"whole_spin": "singlet", "tries": 248, "path": "The lowest found. A lower one may exist.", "stages": [{"saddle_between": "the reactants' complex and the products' complex, by descents on the potential, whose saddle is like this one", "imaginary_mode_cm-1": "1087i", "enthalpy_over_the_free_reactants_at_298_K_kJ_mol": {"ωB97M-V": 88.7, "PW6B95-D3(BJ)": 84.7, "PBE0-D3(BJ)": 70.1, "r²SCAN-D4": 48.0, "range": "40.7 kJ/mol, 56% of their mean size", "signs": "agree"}, "of_which_zero_point_kJ_mol": -7.9, "entropy_at_298_K_J_mol_K": -176.9, "parting": ["Ru–C 2.12 Å, order 0.54; summed over that group's 5 donor atoms, 1.99", "H–N 1.41 Å, order 0.30"], "forming": ["Ru–N 2.07 Å, order 0.61; summed over that group's 2 donor atoms, 0.66", "H–C 1.29 Å, order 0.67"], "charge_on_the_first_reactants_atoms_e": 0.07, "structure_Å": "Ru 0.00 0.00 0.00; C 0.71 -1.22 1.62; H 1.61 -1.84 1.48; H -0.13 -1.76 2.04; C 0.95 0.16 1.89; C 2.35 0.68 2.05; H 2.60 0.73 3.12; H 2.46 1.70 1.64; H 3.08 0.02 1.57; C -0.14 1.12 1.94; H 0.18 2.16 1.81; C -1.51 0.93 2.16; C -2.15 -0.27 2.63; H -3.19 -0.13 2.96; H -1.56 -0.87 3.34; C -2.42 2.10 1.85; H -2.78 2.56 2.79; H -3.31 1.77 1.29; H -1.91 2.88 1.26; C 0.99 -3.15 -1.70; H 0.60 -3.16 -0.68; H 1.55 -4.08 -1.88; H 0.14 -3.14 -2.39; C 1.89 -1.93 -1.91; H 2.33 -1.95 -2.92; H 2.74 -1.97 -1.20; C 1.19 -0.61 -1.73; C -0.13 -0.26 -2.16; H -0.85 -0.94 -2.61; C -0.39 1.11 -1.86; H -1.28 1.67 -2.11; C 0.79 1.63 -1.21; H 0.93 2.65 -0.85; C 1.75 0.58 -1.14; H 2.76 0.65 -0.72; N -1.67 -1.21 0.21; H -1.43 -2.17 0.02; H -2.09 -0.93 1.53; N -2.76 -0.90 -0.70; H -3.63 -1.10 -0.20; H -2.74 0.11 -0.82"}], "lowest_complexes_found": [{"what": "the products' complex", "enthalpy_over_the_free_reactants_at_298_K_kJ_mol": {"ωB97M-V": 44.9, "PW6B95-D3(BJ)": 47.3, "PBE0-D3(BJ)": 44.5, "r²SCAN-D4": 29.1, "range": "18.2 kJ/mol, 44% of their mean size", "signs": "agree"}, "entropy_at_298_K_J_mol_K": -174.7, "parting": ["Ru–C 2.14 Å, order 0.67; summed over that group's 5 donor atoms, 1.32", "H–N 2.89 Å, order 0.00"], "forming": ["Ru–N 2.04 Å, order 0.55; summed over that group's 2 donor atoms, 1.28", "H–C 1.10 Å, order 0.95"], "charge_on_the_first_reactants_atoms_e": -0.01}]}], "rates": {"°C": [100, 200, 300, 400], "log10_rate_constant_cm3_per_molecule_and_s": {"ωB97M-V": [-28.2, -25.3, -23.5, -22.2], "PW6B95-D3(BJ)": [-27.6, -24.9, -23.1, -21.9], "PBE0-D3(BJ)": [-27.9, -23.6, -21.8, -20.7], "r²SCAN-D4": [-26.5, -22.3, -20.0, -19.0], "range": [1.7, 3.0, 3.5, 3.2]}, "ωB97M-V_log10_chance_per_collision": [-18.8, -16.0, -14.2, -12.9], "ωB97M-V_limited_at_300_°C_by": "a saddle", "ωB97M-V_tunnelling_factor_at_the_highest_saddle": [1.0, 1.0, 1.0, 1.0]}, "run_times": ["search over shapes, conformers and spins, with the learned potential OrbMol-v2 (35 atoms): 311 s on 16 vCPUs (AMD EPYC).", "ωB97X-D3(BJ) relaxations and vibrations, and single points in four functionals, in PySCF, 2 runs (22 to 35 atoms): 6,346 to 7,988 s each on 16 vCPUs (AMD EPYC).", "search over shapes, conformers and spins, with the learned potential OrbMol-v2, 3 runs (6 to 22 atoms): 16 to 192 s each on 4 vCPUs (AMD EPYC).", "ωB97X-D3(BJ) relaxations and vibrations, and single points in four functionals, in PySCF (6 atoms): 35 s on 4 vCPUs (AMD EPYC).", "ωB97X-D3(BJ) relaxations and vibrations, and single points in four functionals, in PySCF (19 atoms): 554 s on 8 vCPUs (AMD EPYC).", "search for a reaction's path, with the learned potential OrbMol-v2, 2 runs (41 atoms): 2,980 to 3,795 s each on 16 vCPUs (AMD EPYC).", "ωB97X-D3(BJ) saddle search and vibrations, and single points in four functionals, in PySCF (41 atoms): 10,678 s on 16 vCPUs (AMD EPYC).", "ωB97X-D3(BJ) relaxation of a complex, its vibrations, and single points in four functionals, in PySCF (41 atoms): 12,243 s on 16 vCPUs (AMD EPYC)."]}